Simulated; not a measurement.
{"subject": "Diffusion of P along the Σ5 (210)[001] symmetric tilt boundary of Cu (fcc)", "series": ["Solutes and the host's own atoms diffusing along the Σ5 (210)[001] symmetric tilt boundary of Cu (fcc), in which the moving element changes", "Diffusion of P along grain boundaries of Cu (fcc), in which the boundary changes", "Diffusion of P along the Σ5 (210)[001] symmetric tilt boundary of metals, in which the host changes"], "method": "Plane-wave PAW r²SCAN, at a cutoff of 450 eV, with no spin–orbit coupling, zero-point energy, tunnelling or entropy. The periodic cell has 180 sites and one defect, 8.8 Å from its images. Its size is fixed, as are the atoms at its second boundary, 12.3 Å away. The perfect crystal's cell has 108 sites, and meshes that are about as dense. A learned potential proposed the defect's forms and the hops between them, some of several atoms at once, within about 4.5 Å of the boundary. An optimiser of ours then relaxed on r²SCAN's forces the forms that might be lowest, and the forms and saddles of the lowest routes, aiming at 0.03 eV/Å, on 4 k-points and with a Gaussian smearing of 0.25 eV. Those runs had no spin. It passed by those of the host's hops that the potential, corrected by the case's DFT results, put about 0.3 eV or more under their route's top. For some lesser hop it found only a path that stays under the route's top, and no saddle. Each relaxed hop was traced from end to end, in steps that move no atom by more than about 1 Å, so a short one may have no points but its ends and its top. No frequencies were calculated. Each energy is a single point on 27 k-points, with a search for lower electronic states, extrapolated from a smearing of 0.15 eV. There the program solves a few k-points and interpolates to the rest, and the search's trials take a coarser mesh. The other methods are such single points on r²SCAN's deciding structures, on 27 k-points, scaled to their own volume of Cu: PBEsol (360 eV, lengths × 0.9964) and RPBE (360 eV, lengths × 1.0269). Lengths, charges and moments are r²SCAN's. A route is a chain of hops that carries P on without end, at least partly along the named direction, and its migration barrier is its highest point over that defect's lowest form. A guest and its vacancy or extra atom travel together, within about half the cell's width, so routes on which they part are left out. Each activation energy counts from the lowest state in its own cell, so where the boundary binds the mover it can have a higher one than the crystal and still carry more. An activation energy adds the cost of forming that defect from the lowest state of P in the same cell, with the host's atoms taken from or given to the perfect crystal.", "known_errors": "In random cases without a gap, a second search, twice as hard and on another potential, changed the easiest direction's value by 0.03 eV on average (2% of the mean value), and by over 0.1 eV in 4 of 32, and the other direction's by 0.02 eV on average (1% of the mean value), and by over 0.1 eV in 3 of 32. In tests, mostly of metals' grain boundaries, a new search in a cell of about twice the area changed the easiest direction's value by 0.15 eV on average (8% of the mean value), and by over 0.1 eV in 7 of 12, and the other direction's by 0.13 eV on average (6% of the mean value), and by over 0.1 eV in 3 of 11. One ordered boundary or interface at 0 K isn't a real one, which is more disordered and has many routes.", "lab_check": "This sort missed its lab check, of activation energies in metals. Differences between guests in one metal were off by 0.41 eV, or 148% of their measured size. Differences between metals' self-diffusion were off by 0.50 eV, or 54% of their measured size. Most guests' measurements are of the triple product, which includes segregation, and were compared with the route's top over the guest in the perfect crystal. The median of three of our higher-energy boundaries stood for a polycrystal. Each was taken in its easiest direction, though a real polycrystal needs the harder ones too.", "clean_boundary": {"method": "r²SCAN", "crystal": "fcc", "sigma": 5, "disorientation_deg": 36.87, "energy_J_m2": 0.999, "excess_volume_A": 0.35, "work_of_separation_J_m2": 2.86, "roomiest_hole_radius_A": 2.02, "roomiest_hole_radius_in_the_bulk_A": 1.79, "repeat_in_coincidence_cells": 1, "found_by": "A search of 1,082 trials on interatomic potentials, ranked by the learned PET-MAD, varied the grains' slide, the boundary's number of atoms and its repeat, at the crystal's composition. r²SCAN relaxed the lowest candidates, and this is the lowest of those that ended soundly, or the simplest that ties with it."}, "in_the_perfect_crystal": [{"defect": "P on a site", "searched": {"PET-MAD": {"starts": 5, "forms": 1}, "r²SCAN": {"forms": 1}}, "forms": [{"form": "A", "P": {"neighbours_A": {"Cu": [2.53, 2.53, 2.53, 2.53, 2.53, 2.53, 2.53, 2.53, 2.53, 2.53, 2.53, 2.53]}, "next_atom_beyond_those_A": 3.6, "Voronoi_volume_A3": 11.4, "from_the_nearest_Cu_site_A": 0.0, "Bader_charge_e": -0.57}, "over_the_lowest_form_eV": {"r²SCAN": 0.0}}], "lowest_form_over_the_lowest_state_of_P_here_eV": {"r²SCAN": 0.0, "PBEsol": 0.0, "RPBE": 0.0}}, {"defect": "P in place of Cu, with one Cu vacancy", "searched": {"PET-MAD": {"starts": 20, "forms": 5, "paths": 9}, "r²SCAN": {"forms": 1, "paths": 2}}, "forms": [{"form": "A", "P": {"neighbours_A": {"Cu": [2.48, 2.48, 2.48, 2.48, 2.5, 2.53, 2.53, 2.53, 2.53, 2.53, 2.54]}, "next_atom_beyond_those_A": 3.59, "Voronoi_volume_A3": 12.0, "from_the_nearest_Cu_site_A": 0.01, "Bader_charge_e": -0.57}, "emptiest_Cu_site_before_it_was_emptied": {"neighbours_A": {"Cu": [2.53, 2.53, 2.53, 2.53, 2.53, 2.53, 2.53, 2.53, 2.53, 2.53, 2.53, 2.53]}, "next_atom_beyond_those_A": 3.58, "Voronoi_volume_A3": 11.4}, "nearest_atom_to_that_site_now_A": 2.47, "P_to_that_A": 2.52, "over_the_lowest_form_eV": {"r²SCAN": 0.0}}], "lowest_form_over_the_lowest_state_of_P_here_eV": {"r²SCAN": 0.89, "PBEsol": 1.01, "RPBE": 0.78}, "main_hops": [{"hop": 1, "between_forms": ["A", "A"], "atoms_that_move_A": [["P", 2.52]], "P_at_the_top": {"neighbours_A": {"Cu": [2.25, 2.25, 2.26, 2.26]}, "next_atom_beyond_those_A": 2.73, "Voronoi_volume_A3": 14.1, "Bader_charge_e": -0.41}, "top_over_its_two_ends_eV": {"r²SCAN": [0.6, 0.6]}, "top_over_the_lowest_form_eV": {"r²SCAN": 0.6}}, {"hop": 2, "between_forms": ["A", "A"], "atoms_that_move_A": [["Cu", 2.42]], "Cu_at_the_top": {"neighbours_A": {"P": [2.25], "Cu": [2.34, 2.36, 2.37, 2.68, 2.68, 2.79, 2.79]}, "next_atom_beyond_those_A": 3.22, "Voronoi_volume_A3": 14.4, "Bader_charge_e": 0.15}, "top_over_its_two_ends_eV": {"r²SCAN": [0.62, 0.62]}, "top_over_the_lowest_form_eV": {"r²SCAN": 0.62}}], "lowest_route_in_any_direction": {"hops_in_a_repeat": 4, "repeat_A": 2.53, "highest_hop": 2, "migration_barrier_eV": {"r²SCAN": 0.62, "PBEsol": 0.63, "RPBE": 0.51}}}, {"defect": "P as an interstitial, or on a site beside an interstitial Cu atom", "searched": {"PET-MAD": {"starts": 59, "forms": 5, "paths": 168}, "r²SCAN": {"forms": 1, "paths": 1, "further_tops_looked_at": 1}}, "forms": [{"form": "A", "P": {"neighbours_A": {"Cu": [2.06, 2.15, 2.15, 2.15, 2.16, 2.39]}, "next_atom_beyond_those_A": 2.72, "Voronoi_volume_A3": 9.7, "from_the_nearest_Cu_site_A": 1.21, "Bader_charge_e": -0.44}, "host_atoms_well_off_their_sites": 1, "over_the_lowest_form_eV": {"r²SCAN": 0.0}}], "lowest_form_over_the_lowest_state_of_P_here_eV": {"r²SCAN": 2.29, "PBEsol": 2.41, "RPBE": 1.87}, "main_hops": [{"hop": 1, "between_forms": ["A", "A"], "atoms_that_move_A": [["P", 1.71], ["Cu", 1.21]], "P_at_the_top": {"neighbours_A": {"Cu": [2.02, 2.02, 2.27, 2.27, 2.28, 2.28]}, "next_atom_beyond_those_A": 2.79, "Voronoi_volume_A3": 9.8, "Bader_charge_e": -0.4}, "top_over_its_two_ends_eV": {"r²SCAN": [0.63, 0.63]}, "top_over_the_lowest_form_eV": {"r²SCAN": 0.63}}], "lowest_route_in_any_direction": {"hops_in_a_repeat": 2, "repeat_A": 2.53, "highest_hop": 1, "migration_barrier_eV": {"r²SCAN": 0.63, "PBEsol": 0.64, "RPBE": 0.55}}}], "at_the_boundary": [{"defect": "P on a site", "searched": {"PET-MAD": {"starts": 22, "forms": 6}, "r²SCAN": {"forms": 1}}, "forms": [{"form": "A", "P": {"height_A": 1.22, "neighbours_A": {"Cu": [2.21, 2.33, 2.34, 2.35, 2.35, 2.44, 2.44, 2.58, 2.58]}, "next_atom_beyond_those_A": 3.11, "Voronoi_volume_A3": 11.0, "from_the_nearest_Cu_site_A": 0.24, "Bader_charge_e": -0.59}, "over_the_lowest_form_eV": {"r²SCAN": 0.0}}], "lowest_form_over_the_lowest_state_of_P_here_eV": {"r²SCAN": 0.0, "PBEsol": 0.0, "RPBE": 0.0}}, {"defect": "P in place of Cu, with one Cu vacancy", "searched": {"PET-MAD": {"starts": 219, "forms": 193, "paths": 305}, "r²SCAN": {"forms": 12, "paths": 8, "further_tops_looked_at": 22}}, "forms": [{"form": "A", "P": {"height_A": 1.23, "neighbours_A": {"Cu": [2.21, 2.31, 2.32, 2.34, 2.34, 2.44, 2.46, 2.47, 2.54]}, "next_atom_beyond_those_A": 3.19, "Voronoi_volume_A3": 10.7, "from_the_nearest_Cu_site_A": 0.3, "Bader_charge_e": -0.6}, "emptiest_Cu_site_before_it_was_emptied": {"height_A": 1.13, "neighbours_A": {"Cu": [2.27, 2.4, 2.44, 2.44, 2.45, 2.45, 2.47, 2.62, 2.62, 2.7]}, "next_atom_beyond_those_A": 3.44, "Voronoi_volume_A3": 11.8}, "nearest_atom_to_that_site_now_A": 1.7, "P_to_that_A": 3.56, "over_the_lowest_form_eV": {"r²SCAN": 0.0}}, {"form": "B", "P": {"height_A": 1.23, "neighbours_A": {"Cu": [2.2, 2.31, 2.32, 2.33, 2.35, 2.45, 2.45, 2.48, 2.56]}, "next_atom_beyond_those_A": 3.18, "Voronoi_volume_A3": 10.8, "from_the_nearest_Cu_site_A": 0.3, "Bader_charge_e": -0.61}, "emptiest_Cu_site_before_it_was_emptied": {"height_A": 1.13, "neighbours_A": {"Cu": [2.27, 2.4, 2.44, 2.44, 2.45, 2.45, 2.47, 2.62, 2.62, 2.7]}, "next_atom_beyond_those_A": 3.44, "Voronoi_volume_A3": 11.8}, "nearest_atom_to_that_site_now_A": 1.71, "P_to_that_A": 3.55, "over_the_lowest_form_eV": {"r²SCAN": 0.01}}, {"form": "C", "P": {"height_A": 1.23, "neighbours_A": {"Cu": [2.23, 2.3, 2.32, 2.36, 2.4, 2.42, 2.46, 2.47, 2.48]}, "next_atom_beyond_those_A": 3.23, "Voronoi_volume_A3": 10.8, "from_the_nearest_Cu_site_A": 0.35, "Bader_charge_e": -0.6}, "emptiest_Cu_site_before_it_was_emptied": {"height_A": 1.13, "neighbours_A": {"Cu": [2.27, 2.4, 2.44, 2.44, 2.45, 2.45, 2.47, 2.62, 2.62, 2.7]}, "next_atom_beyond_those_A": 3.44, "Voronoi_volume_A3": 11.8}, "nearest_atom_to_that_site_now_A": 1.7, "P_to_that_A": 4.08, "over_the_lowest_form_eV": {"r²SCAN": 0.1}}, {"form": "D", "P": {"height_A": 1.16, "neighbours_A": {"Cu": [2.24, 2.3, 2.33, 2.34, 2.45, 2.47, 2.64, 2.66]}, "next_atom_beyond_those_A": 2.92, "Voronoi_volume_A3": 12.3, "from_the_nearest_Cu_site_A": 0.96, "Bader_charge_e": -0.51}, "emptiest_Cu_site_before_it_was_emptied": {"height_A": 1.13, "neighbours_A": {"Cu": [2.27, 2.4, 2.44, 2.44, 2.45, 2.45, 2.47, 2.62, 2.62, 2.7]}, "next_atom_beyond_those_A": 3.44, "Voronoi_volume_A3": 11.8}, "nearest_atom_to_that_site_now_A": 1.3, "P_to_that_A": 3.5, "host_atoms_well_off_their_sites": 3, "over_the_lowest_form_eV": {"r²SCAN": 0.47}}, {"form": "E", "P": {"height_A": 0.26, "neighbours_A": {"Cu": [2.16, 2.23, 2.24, 2.25, 2.31, 2.39]}, "next_atom_beyond_those_A": 2.76, "Voronoi_volume_A3": 11.9, "from_the_nearest_Cu_site_A": 1.88, "Bader_charge_e": -0.5}, "emptiest_Cu_site_before_it_was_emptied": {"height_A": 1.13, "neighbours_A": {"Cu": [2.27, 2.4, 2.44, 2.44, 2.45, 2.45, 2.47, 2.62, 2.62, 2.7]}, "next_atom_beyond_those_A": 3.44, "Voronoi_volume_A3": 11.8}, "nearest_atom_to_that_site_now_A": 1.96, "P_to_that_A": 2.01, "over_the_lowest_form_eV": {"r²SCAN": 0.48}}, {"form": "F", "P": {"height_A": 1.77, "neighbours_A": {"Cu": [2.38, 2.41, 2.42, 2.46, 2.46, 2.49, 2.5, 2.6, 2.61, 2.63, 2.75]}, "next_atom_beyond_those_A": 3.52, "Voronoi_volume_A3": 11.8, "from_the_nearest_Cu_site_A": 0.13, "Bader_charge_e": -0.54}, "emptiest_Cu_site_before_it_was_emptied": {"height_A": 1.13, "neighbours_A": {"Cu": [2.27, 2.4, 2.44, 2.44, 2.45, 2.45, 2.47, 2.62, 2.62, 2.7]}, "next_atom_beyond_those_A": 3.44, "Voronoi_volume_A3": 11.8}, "nearest_atom_to_that_site_now_A": 1.56, "P_to_that_A": 4.31, "over_the_lowest_form_eV": {"r²SCAN": 0.82}}, {"form": "G", "P": {"height_A": 1.59, "neighbours_A": {"Cu": [2.41, 2.42, 2.46, 2.49, 2.5, 2.51, 2.59, 2.6, 2.62, 2.65, 2.77]}, "next_atom_beyond_those_A": 3.21, "Voronoi_volume_A3": 12.2, "from_the_nearest_Cu_site_A": 0.15, "Bader_charge_e": -0.54}, "emptiest_Cu_site_before_it_was_emptied": {"height_A": 1.13, "neighbours_A": {"Cu": [2.27, 2.4, 2.44, 2.44, 2.45, 2.45, 2.47, 2.62, 2.62, 2.7]}, "next_atom_beyond_those_A": 3.44, "Voronoi_volume_A3": 11.8}, "nearest_atom_to_that_site_now_A": 1.73, "P_to_that_A": 3.61, "over_the_lowest_form_eV": {"r²SCAN": 0.9}}], "lowest_form_over_the_lowest_state_of_P_here_eV": {"r²SCAN": 0.36, "PBEsol": 0.36, "RPBE": 0.28}, "main_hops": [{"hop": 1, "between_forms": ["E", "B"], "atoms_that_move_A": [["P", 2.1]], "P_at_the_top": {"height_A": 0.66, "neighbours_A": {"Cu": [2.14, 2.15, 2.26, 2.26]}, "next_atom_beyond_those_A": 2.55, "Voronoi_volume_A3": 12.1, "Bader_charge_e": -0.52}, "top_over_its_two_ends_eV": {"r²SCAN": [0.31, 0.78]}, "top_over_the_lowest_form_eV": {"r²SCAN": 0.79}}, {"hop": 2, "between_forms": ["A", "E"], "atoms_that_move_A": [["P", 2.1]], "P_at_the_top": {"height_A": 0.66, "neighbours_A": {"Cu": [2.14, 2.15, 2.26, 2.27]}, "next_atom_beyond_those_A": 2.54, "Voronoi_volume_A3": 12.2, "Bader_charge_e": -0.51}, "top_over_its_two_ends_eV": {"r²SCAN": [0.82, 0.34]}, "top_over_the_lowest_form_eV": {"r²SCAN": 0.82}}, {"hop": 3, "between_forms": ["D", "G"], "atoms_that_move_A": [["Cu", 1.51], ["P", 1.47], ["Cu", 1.33], ["Cu", 0.93], ["Cu", 0.87]], "P_at_the_top": {"height_A": 1.36, "neighbours_A": {"Cu": [2.36, 2.41, 2.44, 2.44, 2.5, 2.56, 2.57, 2.67, 2.91, 2.94, 2.94]}, "next_atom_beyond_those_A": 3.02, "Voronoi_volume_A3": 12.7, "Bader_charge_e": -0.52}, "top_over_its_two_ends_eV": {"r²SCAN": [0.45, 0.02]}, "top_over_the_lowest_form_eV": {"r²SCAN": 0.92}}, {"hop": 4, "between_forms": ["F", "G"], "atoms_that_move_A": [["Cu", 2.3], ["Cu", 2.2], ["Cu", 1.55]], "Cu_at_the_top": {"height_A": 1.3, "neighbours_A": {"Cu": [2.35, 2.39, 2.41, 2.42, 2.51, 2.52, 2.58, 2.78, 2.82, 2.88]}, "next_atom_beyond_those_A": 3.11, "Voronoi_volume_A3": 12.6, "Bader_charge_e": 0.02}, "top_over_its_two_ends_eV": {"r²SCAN": [0.27, 0.19]}, "top_over_the_lowest_form_eV": {"r²SCAN": 1.09}}], "lowest_route_along_[001]": {"hops_in_a_repeat": 7, "repeat_A": {"[001]": 3.58, "[1-20]": 0.0}, "highest_hop": 2, "migration_barrier_eV": {"r²SCAN": 0.82, "PBEsol": 0.89, "RPBE": 0.72}}, "lowest_route_along_[1-20]": {"hops_in_a_repeat": 8, "repeat_A": {"[001]": 1.79, "[1-20]": 4.0}, "highest_hop": 4, "migration_barrier_eV": {"r²SCAN": 1.09, "PBEsol": 1.04, "RPBE": 0.96}}}, {"defect": "P as an interstitial, or on a site beside an interstitial Cu atom", "searched": {"PET-MAD": {"starts": 153, "forms": 32, "paths": 255}, "r²SCAN": {"forms": 4, "paths": 5, "further_tops_looked_at": 3}}, "forms": [{"form": "A", "P": {"height_A": 0.0, "neighbours_A": {"Cu": [2.21, 2.21, 2.29, 2.29, 2.29, 2.29, 2.33, 2.58, 2.59]}, "next_atom_beyond_those_A": 2.99, "Voronoi_volume_A3": 10.0, "from_the_nearest_Cu_site_A": 1.98, "Bader_charge_e": -0.56}, "over_the_lowest_form_eV": {"r²SCAN": 0.0}}, {"form": "B", "P": {"height_A": 1.19, "neighbours_A": {"Cu": [2.28, 2.28, 2.3, 2.34, 2.36, 2.38, 2.42, 2.57]}, "next_atom_beyond_those_A": 2.88, "Voronoi_volume_A3": 11.2, "from_the_nearest_Cu_site_A": 0.26, "Bader_charge_e": -0.54}, "Cu_atom_farthest_off_a_site": {"height_A": 0.09, "neighbours_A": {"Cu": [2.26, 2.3, 2.33, 2.37, 2.38, 2.39, 2.62, 2.63, 2.73, 2.92], "P": [2.28]}, "next_atom_beyond_those_A": 3.63, "Voronoi_volume_A3": 10.5, "from_the_nearest_Cu_site_A": 1.93}, "P_to_that_A": 2.28, "host_atoms_well_off_their_sites": 1, "over_the_lowest_form_eV": {"r²SCAN": 0.29}}, {"form": "C", "P": {"height_A": 0.04, "neighbours_A": {"Cu": [2.38, 2.39, 2.39, 2.51, 2.52, 2.54, 2.59, 2.68, 2.78, 2.96]}, "next_atom_beyond_those_A": 3.03, "Voronoi_volume_A3": 13.0, "from_the_nearest_Cu_site_A": 0.25, "Bader_charge_e": -0.5}, "Cu_atom_farthest_off_a_site": {"height_A": 0.01, "neighbours_A": {"Cu": [2.25, 2.25, 2.41, 2.42, 2.46, 2.5, 2.5, 2.7, 2.87, 2.91], "P": [2.38]}, "next_atom_beyond_those_A": 3.3, "Voronoi_volume_A3": 11.0, "from_the_nearest_Cu_site_A": 1.74}, "P_to_that_A": 2.38, "host_atoms_well_off_their_sites": 1, "over_the_lowest_form_eV": {"r²SCAN": 1.07}}], "lowest_form_over_the_lowest_state_of_P_here_eV": {"r²SCAN": 0.18, "PBEsol": 0.15, "RPBE": 0.11}, "main_hops": [{"hop": 1, "between_forms": ["A", "B"], "atoms_that_move_A": [["P", 2.14], ["Cu", 2.05]], "P_at_the_top": {"height_A": 0.45, "neighbours_A": {"Cu": [2.19, 2.2, 2.31, 2.38, 2.43, 2.49, 2.49, 2.54]}, "next_atom_beyond_those_A": 2.99, "Voronoi_volume_A3": 11.5, "Bader_charge_e": -0.52}, "top_over_its_two_ends_eV": {"r²SCAN": [0.72, 0.43]}, "top_over_the_lowest_form_eV": {"r²SCAN": 0.72}}, {"hop": 2, "between_forms": ["A", "one that isn't listed"], "atoms_that_move_A": [["P", 2.13], ["Cu", 2.06]], "P_at_the_top": {"height_A": 0.43, "neighbours_A": {"Cu": [2.19, 2.21, 2.3, 2.39, 2.44, 2.48, 2.52, 2.53]}, "next_atom_beyond_those_A": 2.96, "Voronoi_volume_A3": 11.5, "Bader_charge_e": -0.52}, "top_over_the_lowest_form_eV": {"r²SCAN": 0.73}}, {"hop": 3, "between_forms": ["A", "C"], "atoms_that_move_A": [["Cu", 1.97], ["P", 1.92]], "P_at_the_top": {"height_A": 0.05, "neighbours_A": {"Cu": [2.29, 2.29, 2.33, 2.34, 2.35, 2.57, 2.7, 2.79, 2.85]}, "next_atom_beyond_those_A": 2.91, "Voronoi_volume_A3": 12.5, "Bader_charge_e": -0.5}, "top_over_its_two_ends_eV": {"r²SCAN": [1.12, 0.05]}, "top_over_the_lowest_form_eV": {"r²SCAN": 1.12}}, {"hop": 4, "between_forms": ["A", "C"], "atoms_that_move_A": [["P", 2.63], ["Cu", 2.11]], "P_at_the_top": {"height_A": 0.0, "neighbours_A": {"Cu": [2.24, 2.25, 2.25, 2.35, 2.35]}, "next_atom_beyond_those_A": 2.6, "Voronoi_volume_A3": 12.5, "Bader_charge_e": -0.45}, "top_over_its_two_ends_eV": {"r²SCAN": [1.19, 0.12]}, "top_over_the_lowest_form_eV": {"r²SCAN": 1.19}}], "lowest_route_along_[001]": {"hops_in_a_repeat": 3, "repeat_A": {"[001]": 3.58, "[1-20]": 0.0}, "highest_hop": 2, "migration_barrier_eV": {"r²SCAN": 0.73, "PBEsol": 0.74, "RPBE": 0.67}}, "lowest_route_along_[1-20]": {"hops_in_a_repeat": 2, "repeat_A": {"[001]": 1.79, "[1-20]": 4.0}, "highest_hop": 4, "migration_barrier_eV": {"r²SCAN": 1.19, "PBEsol": 1.26, "RPBE": 1.09}}}], "result": {"in the perfect crystal": {"carried_in_r²SCAN_by": "P in place of Cu, with one Cu vacancy", "activation_energy_eV": {"r²SCAN": 1.5, "PBEsol": 1.64, "RPBE": 1.29}}, "along [001]": {"carried_in_r²SCAN_by": "P as an interstitial, or on a site beside an interstitial Cu atom", "activation_energy_eV": {"r²SCAN": 0.91, "PBEsol": 0.89, "RPBE": 0.79}}, "along [1-20]": {"carried_in_r²SCAN_by": "P as an interstitial, or on a site beside an interstitial Cu atom", "activation_energy_eV": {"r²SCAN": 1.37, "PBEsol": 1.39, "RPBE": 1.21}}, "segregation_energy_eV_negative_if_bound": {"r²SCAN": -0.9, "PBEsol": -0.85, "RPBE": -0.79}, "easiest_top_over_the_lowest_state_in_the_perfect_crystal_eV": {"r²SCAN": 0.0, "PBEsol": 0.04, "RPBE": -0.01}, "easiest_direction_less_the_perfect_crystal_eV": {"r²SCAN": -0.6, "PBEsol": -0.75, "RPBE": -0.5}, "agreement": "The methods agree on the sign. In r²SCAN, PBEsol and RPBE the activation energy is lower along the boundary. They span 0.25 eV, or 33% of the largest.", "with_the_segregation_energy_counted": {"about": "That difference plus the segregation energy is the change in the activation energy of the flux of P, while it's dilute and in equilibrium with the perfect crystal. A strongly bound one soon fills its sites, and then gains less.", "easiest_direction_less_the_perfect_crystal_eV": {"r²SCAN": -1.5, "PBEsol": -1.6, "RPBE": -1.3}, "agreement": "The methods agree on the sign. In r²SCAN, PBEsol and RPBE that flux has a lower activation energy along the boundary. They span 0.30 eV, or 19% of the largest."}, "log10_rates": {"about": "The common logarithm of (kT/h) exp(−E/kT), per second, with that activation energy as E. The prefactor is assumed, and entropies and correlation are left out, so it may be off by a few powers of ten.", "at_100_C": {"easiest direction": {"r²SCAN": 0.6, "PBEsol": 0.9, "RPBE": 2.2, "spread": 1.6}, "perfect crystal": {"r²SCAN": -7.4, "PBEsol": -9.3, "RPBE": -4.5, "spread": 4.8}}, "at_400_C": {"easiest direction": {"r²SCAN": 6.3, "PBEsol": 6.5, "RPBE": 7.2, "spread": 0.9}, "perfect crystal": {"r²SCAN": 1.9, "PBEsol": 0.9, "RPBE": 3.5, "spread": 2.6}}}}, "structures": {"of": "P as an interstitial, or on a site beside an interstitial Cu atom, at the boundary, relaxed in r²SCAN", "cell_A": [[10.727, 0.0, 0.0], [3.5757, 7.9954, 0.0], [0.0, 0.0, 24.6857]], "boundary_at_z_A": 12.34, "symbols": "Cu Cu Cu Cu Cu Cu Cu Cu Cu Cu Cu Cu Cu Cu Cu Cu Cu Cu Cu Cu Cu Cu Cu Cu Cu Cu Cu Cu Cu Cu Cu Cu Cu Cu Cu Cu Cu Cu Cu Cu Cu Cu Cu Cu Cu Cu Cu Cu Cu Cu Cu Cu Cu Cu Cu Cu Cu Cu Cu Cu Cu Cu Cu Cu Cu Cu Cu Cu Cu Cu Cu Cu Cu Cu Cu Cu Cu Cu Cu Cu Cu Cu Cu Cu Cu Cu Cu Cu Cu Cu Cu Cu Cu Cu Cu Cu Cu Cu Cu Cu Cu Cu Cu Cu Cu Cu Cu Cu Cu Cu Cu Cu Cu Cu Cu Cu Cu Cu Cu Cu Cu Cu Cu Cu Cu Cu Cu Cu Cu Cu Cu Cu Cu Cu Cu Cu Cu Cu Cu Cu Cu Cu Cu Cu Cu Cu Cu Cu Cu Cu Cu Cu Cu Cu Cu Cu Cu Cu Cu Cu Cu Cu Cu Cu Cu Cu Cu Cu Cu Cu Cu Cu Cu Cu Cu Cu Cu Cu Cu Cu P", "lowest_form_A": [[-0.89, 3.9, 0.0], [0.89, 2.36, 1.13], [2.68, 0.77, 1.67], [2.68, 0.77, 23.01], [0.89, 2.36, 23.55], [2.68, 3.9, 0.0], [4.47, 2.36, 1.13], [6.26, 0.77, 1.67], [6.26, 0.77, 23.01], [4.47, 2.36, 23.55], [0.89, 7.9, 0.0], [2.68, 6.36, 1.13], [4.47, 4.77, 1.67], [4.47, 4.77, 23.01], [2.68, 6.36, 23.55], [6.26, 3.9, 0.0], [8.04, 2.36, 1.13], [9.83, 0.77, 1.67], [9.83, 0.77, 23.01], [8.04, 2.36, 23.55], [4.47, 7.9, 0.0], [6.26, 6.36, 1.13], [8.04, 4.77, 1.67], [8.04, 4.77, 23.01], [6.26, 6.36, 23.55], [8.04, 7.9, 0.0], [9.83, 6.36, 1.13], [11.62, 4.77, 1.67], [11.62, 4.77, 23.01], [9.83, 6.36, 23.55], [-0.89, 3.2, 2.55], [0.89, 1.56, 3.4], [0.89, 3.98, 4.14], [-0.9, 2.37, 4.95], [0.89, 0.76, 5.77], [0.88, 3.17, 6.52], [2.68, 1.56, 7.36], [0.88, -0.05, 8.17], [0.86, 2.37, 8.88], [2.68, 0.72, 9.73], [-0.91, 3.17, 10.62], [0.82, 1.54, 11.17], [2.69, -0.16, 12.34], [0.82, 1.54, 13.52], [-0.92, 3.17, 14.06], [2.68, 0.72, 14.95], [0.85, 2.37, 15.8], [0.88, -0.05, 16.52], [2.68, 1.56, 17.33], [0.88, 3.16, 18.17], [0.89, 0.76, 18.91], [-0.9, 2.37, 19.74], [0.89, 3.98, 20.55], [0.9, 1.56, 21.29], [-0.89, 3.2, 22.13], [2.68, 3.2, 2.56], [4.47, 1.56, 3.4], [4.47, 3.98, 4.14], [2.68, 2.38, 4.96], [4.47, 0.77, 5.77], [4.48, 3.17, 6.52], [6.27, 1.56, 7.34], [4.48, -0.04, 8.17], [4.5, 2.37, 8.89], [6.28, 0.72, 9.75], [2.68, 3.24, 10.41], [4.54, 1.55, 11.17], [6.28, 0.0, 12.34], [4.54, 1.55, 13.52], [2.68, 3.24, 14.28], [6.28, 0.72, 14.94], [4.5, 2.37, 15.8], [4.48, -0.04, 16.52], [6.27, 1.56, 17.35], [4.48, 3.17, 18.16], [4.47, 0.77, 18.92], [2.68, 2.38, 19.73], [4.47, 3.98, 20.55], [4.47, 1.56, 21.29], [2.68, 3.2, 22.13], [0.89, 7.2, 2.55], [2.68, 5.56, 3.39], [2.68, 7.97, 4.14], [0.89, 6.37, 4.95], [2.68, 4.77, 5.74], [2.68, 7.16, 6.54], [4.48, 5.56, 7.34], [2.68, 3.97, 8.09], [2.67, 6.35, 8.91], [4.49, 4.75, 9.73], [0.88, 7.16, 10.64], [2.67, 5.6, 11.2], [4.46, 4.05, 12.34], [2.67, 5.6, 13.49], [0.88, 7.16, 14.04], [4.49, 4.75, 14.96], [2.67, 6.35, 15.78], [2.68, 3.97, 16.59], [4.48, 5.56, 17.35], [2.68, 7.16, 18.15], [2.68, 4.77, 18.94], [0.89, 6.37, 19.74], [2.68, 7.97, 20.54], [2.68, 5.56, 21.3], [0.89, 7.2, 22.13], [6.26, 3.2, 2.55], [8.05, 1.56, 3.39], [8.04, 3.98, 4.14], [6.26, 2.37, 4.94], [8.04, 0.76, 5.76], [8.04, 3.16, 6.53], [9.82, 1.55, 7.34], [8.04, -0.06, 8.15], [8.05, 2.37, 8.91], [9.81, 0.72, 9.75], [6.28, 3.17, 10.62], [8.05, 1.58, 11.2], [9.81, -0.01, 12.34], [8.04, 1.57, 13.48], [6.28, 3.17, 14.06], [9.8, 0.71, 14.94], [8.04, 2.37, 15.77], [8.04, -0.06, 16.53], [9.82, 1.55, 17.35], [8.04, 3.16, 18.16], [8.04, 0.76, 18.93], [6.26, 2.37, 19.74], [8.04, 3.98, 20.55], [8.04, 1.56, 21.3], [6.26, 3.2, 22.13], [4.47, 7.2, 2.55], [6.26, 5.56, 3.39], [6.26, 7.98, 4.15], [4.47, 6.38, 4.95], [6.26, 4.77, 5.76], [6.26, 7.17, 6.54], [8.04, 5.56, 7.35], [6.27, 3.96, 8.15], [6.27, 6.37, 8.92], [8.05, 4.73, 9.75], [4.46, 7.14, 10.62], [6.26, 5.55, 11.2], [8.05, 4.01, 12.34], [6.26, 5.55, 13.48], [4.46, 7.14, 14.06], [8.05, 4.73, 14.93], [6.27, 6.37, 15.76], [6.27, 3.96, 16.54], [8.04, 5.56, 17.34], [6.26, 7.17, 18.14], [6.26, 4.77, 18.93], [4.47, 6.37, 19.74], [6.26, 7.98, 20.54], [6.26, 5.56, 21.29], [4.47, 7.2, 22.13], [8.04, 7.2, 2.55], [9.83, 5.56, 3.39], [9.83, 7.97, 4.14], [8.04, 6.38, 4.95], [9.82, 4.77, 5.75], [9.83, 7.16, 6.54], [11.61, 5.56, 7.33], [9.82, 3.96, 8.14], [9.83, 6.36, 8.92], [11.6, 4.75, 9.72], [8.06, 7.13, 10.63], [9.85, 5.56, 11.21], [11.62, 4.04, 12.34], [9.84, 5.56, 13.48], [8.06, 7.13, 14.06], [11.59, 4.75, 14.96], [9.83, 6.36, 15.77], [9.81, 3.96, 16.55], [11.61, 5.55, 17.36], [9.83, 7.16, 18.15], [9.82, 4.77, 18.93], [8.04, 6.38, 19.74], [9.83, 7.97, 20.54], [9.83, 5.56, 21.29], [8.04, 7.2, 22.13], [2.68, 2.17, 12.34]], "top_of_the_easiest_route_A": [[-0.89, 3.9, 0.0], [0.89, 2.36, 1.13], [2.68, 0.77, 1.67], [2.68, 0.77, 23.01], [0.89, 2.36, 23.55], [2.68, 3.9, 0.0], [4.47, 2.36, 1.13], [6.26, 0.77, 1.67], [6.26, 0.77, 23.01], [4.47, 2.36, 23.55], [0.89, 7.9, 0.0], [2.68, 6.36, 1.13], [4.47, 4.77, 1.67], [4.47, 4.77, 23.01], [2.68, 6.36, 23.55], [6.26, 3.9, 0.0], [8.04, 2.36, 1.13], [9.83, 0.77, 1.67], [9.83, 0.77, 23.01], [8.04, 2.36, 23.55], [4.47, 7.9, 0.0], [6.26, 6.36, 1.13], [8.04, 4.77, 1.67], [8.04, 4.77, 23.01], [6.26, 6.36, 23.55], [8.04, 7.9, 0.0], [9.83, 6.36, 1.13], [11.62, 4.77, 1.67], [11.62, 4.77, 23.01], [9.83, 6.36, 23.55], [-0.9, 3.22, 2.56], [0.88, 1.6, 3.4], [0.89, 4.02, 4.15], [-0.9, 2.44, 4.97], [0.88, 0.84, 5.78], [0.88, 3.26, 6.56], [2.65, 1.66, 7.41], [0.87, 0.09, 8.2], [0.85, 2.5, 9.0], [2.62, 0.89, 9.83], [-1.02, 3.46, 10.39], [-0.4, 1.93, 11.95], [2.78, -0.2, 12.5], [0.93, 1.21, 13.69], [-0.82, 3.03, 14.13], [2.77, 0.56, 15.04], [0.91, 2.25, 15.84], [0.91, -0.16, 16.53], [2.71, 1.46, 17.37], [0.91, 3.08, 18.18], [0.9, 0.69, 18.92], [-0.89, 2.32, 19.75], [0.9, 3.93, 20.55], [0.9, 1.53, 21.3], [-0.89, 3.18, 22.13], [2.68, 3.22, 2.56], [4.46, 1.6, 3.4], [4.46, 4.02, 4.14], [2.67, 2.43, 4.97], [4.45, 0.84, 5.78], [4.45, 3.25, 6.54], [6.23, 1.65, 7.36], [4.43, 0.08, 8.2], [4.48, 2.49, 8.92], [6.22, 0.84, 9.79], [2.74, 3.4, 10.48], [4.47, 1.72, 11.24], [6.25, 0.06, 12.36], [4.48, 1.45, 13.53], [2.66, 3.01, 14.04], [6.29, 0.64, 14.94], [4.5, 2.24, 15.79], [4.53, -0.16, 16.57], [6.28, 1.46, 17.36], [4.49, 3.08, 18.16], [4.49, 0.69, 18.94], [2.7, 2.32, 19.75], [4.48, 3.93, 20.55], [4.47, 1.52, 21.3], [2.68, 3.18, 22.13], [0.89, 7.22, 2.55], [2.67, 5.6, 3.4], [2.67, 8.02, 4.15], [0.89, 6.44, 4.95], [2.67, 4.85, 5.76], [2.67, 7.26, 6.55], [4.46, 5.67, 7.34], [2.67, 4.09, 8.13], [2.69, 6.51, 8.94], [4.49, 4.91, 9.73], [0.89, 7.28, 10.65], [2.7, 5.69, 11.22], [4.5, 4.08, 12.35], [2.64, 5.41, 13.51], [0.84, 7.02, 14.11], [4.49, 4.54, 14.92], [2.68, 6.22, 15.79], [2.7, 3.83, 16.53], [4.49, 5.45, 17.32], [2.7, 7.08, 18.15], [2.7, 4.69, 18.92], [0.91, 6.31, 19.74], [2.69, 7.92, 20.54], [2.7, 5.52, 21.29], [0.9, 7.18, 22.13], [6.25, 3.22, 2.56], [8.04, 1.6, 3.4], [8.04, 4.02, 4.14], [6.24, 2.43, 4.96], [8.04, 0.84, 5.79], [8.02, 3.26, 6.52], [9.82, 1.67, 7.38], [8.02, 0.06, 8.18], [7.99, 2.5, 8.89], [9.82, 0.87, 9.77], [6.24, 3.3, 10.62], [8.0, 1.7, 11.18], [9.74, -0.28, 12.53], [8.13, 1.45, 13.47], [6.3, 3.02, 13.98], [9.8, 0.57, 15.01], [8.06, 2.25, 15.78], [8.03, -0.16, 16.56], [9.83, 1.46, 17.37], [8.05, 3.08, 18.16], [8.05, 0.69, 18.94], [6.27, 2.31, 19.75], [8.05, 3.93, 20.55], [8.05, 1.52, 21.3], [6.26, 3.18, 22.14], [4.47, 7.22, 2.55], [6.25, 5.6, 3.39], [6.25, 8.02, 4.15], [4.46, 6.44, 4.95], [6.24, 4.85, 5.76], [6.23, 7.26, 6.55], [8.01, 5.68, 7.34], [6.23, 4.09, 8.14], [6.21, 6.54, 8.95], [7.96, 4.93, 9.72], [4.43, 7.38, 10.74], [6.22, 5.68, 11.23], [8.13, 3.98, 12.34], [6.35, 5.42, 13.5], [4.49, 6.88, 14.12], [8.09, 4.58, 14.95], [6.3, 6.22, 15.78], [6.28, 3.84, 16.52], [8.06, 5.45, 17.36], [6.27, 7.08, 18.14], [6.26, 4.69, 18.92], [4.48, 6.31, 19.73], [6.26, 7.93, 20.54], [6.26, 5.52, 21.29], [4.47, 7.18, 22.13], [8.04, 7.22, 2.55], [9.83, 5.6, 3.39], [9.82, 8.02, 4.15], [8.03, 6.44, 4.95], [9.82, 4.85, 5.75], [9.81, 7.25, 6.55], [11.61, 5.68, 7.34], [9.81, 4.1, 8.08], [9.8, 6.49, 8.93], [11.6, 4.92, 9.72], [8.02, 7.29, 10.65], [9.8, 5.74, 11.23], [11.6, 4.1, 12.24], [9.87, 5.42, 13.5], [8.13, 7.02, 14.09], [11.63, 4.6, 14.98], [9.85, 6.24, 15.8], [9.84, 3.84, 16.57], [11.63, 5.45, 17.37], [9.85, 7.07, 18.18], [9.84, 4.69, 18.94], [8.05, 6.31, 19.74], [9.84, 7.92, 20.56], [9.84, 5.52, 21.3], [8.04, 7.18, 22.13], [2.04, 1.9, 11.91]]}, "run_times": ["search for forms and paths on the learned potential PET-MAD, 22 runs (107 to 181 atoms): 2 to 2,527 s each on 8 vCPUs (AMD EPYC, Intel Xeon).", "search for forms and paths on the learned potential PET-MAD, 2 runs (179 to 181 atoms): 4,607 to 4,609 s each on 16 vCPUs (AMD EPYC).", "r²SCAN relaxations of forms, paths and saddles in the DFT code, 38 runs (179 to 181 atoms): 103 to 878 s each on 16 vCPUs (AMD EPYC, Intel Xeon).", "r²SCAN single point, with a search for lower electronic states, in the DFT code, 22 runs (107 to 181 atoms): 30 to 77 s each on one H200.", "PBEsol stresses of the perfect crystal, for its lattice, in the DFT code (1 atoms): 4 s on 16 vCPUs (AMD EPYC).", "PBEsol single point, with a search for lower electronic states, in the DFT code, 10 runs (179 to 181 atoms): 25 to 40 s each on one H200.", "RPBE stresses of the perfect crystal, for its lattice, in the DFT code (1 atoms): 5 s on 16 vCPUs (AMD EPYC).", "RPBE single point, with a search for lower electronic states, in the DFT code, 10 runs (179 to 181 atoms): 26 to 36 s each on one H200.", "r²SCAN single point, with a search for lower electronic states, in the DFT code, 5 runs (108 to 180 atoms): 359 to 819 s each on 16 vCPUs (AMD EPYC).", "PBEsol single point, with a search for lower electronic states, in the DFT code (180 atoms): 609 s on 16 vCPUs (AMD EPYC).", "RPBE single point, with a search for lower electronic states, in the DFT code (180 atoms): 500 s on 16 vCPUs (AMD EPYC).", "r²SCAN relaxations of forms, paths and saddles in the DFT code, 8 runs (107 to 109 atoms): 58 to 1,344 s each on 8 vCPUs (AMD EPYC).", "PBEsol single point, with a search for lower electronic states, in the DFT code, 7 runs (107 to 109 atoms): 307 to 333 s each on 8 vCPUs (AMD EPYC).", "RPBE single point, with a search for lower electronic states, in the DFT code, 7 runs (107 to 109 atoms): 325 to 412 s each on 8 vCPUs (AMD EPYC)."]}